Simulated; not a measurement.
{"film": "amorphous In–Ga–Zn oxide (In:Ga:Zn = 5:1:3)", "defect": "an oxygen vacancy", "series": "Oxygen vacancies in amorphous In–Ga–Zn oxide (In:Ga:Zn = 5:1:3), from site to site", "method": "Plane-wave PAW DFT in our DFT code, at the one k-point (¼, ¼, ¼) and at the film's own fixed lattice. r²SCAN found the structures, with the middle of a smooth cutoff at 330 eV in the searches and then at 540 eV. HSE06, DD-PBE0 and HISS are single points at those structures, at 510 eV. DD-PBE0 has 1/ε∞ = 0.255 of exact exchange, by the film's calculated ε∞, and HISS is a double range-separated hybrid. An even number of electrons was relaxed without spin, and then tested for a lower magnetic state in r²SCAN, but in the hybrids only at saddles with a narrow gap. \"HSE06, relaxed\" is no single point, but has each structure converged again in HSE06. At each charge DFT relaxed starting structures about the site, and for a full shell that stayed there a learned potential proposed more. The lowest form at the site was taken, which needn't be the lowest in the cell. Where hops were searched, it then settled, step by step, into any lower minimum that it reaches with its electrons kept, either over less than 0.2 eV or, if that minimum is no hop away, by a way no higher than its lowest hop. Values are for the settled form unless they say otherwise. A vacancy lies at that O site of the perfect film which is left over when all O are matched to those by the least movement, so it can move while trapped electrons stay on some of the same metals. An ionised one often settles at another site, and its main level then includes that move. Annealing, which wasn't done, would let an ionised one find lower sites and the glass close up further about it, and so raise its levels. A hop moves an O or H by over 1.5 Å to another site, or changes what an H is bonded to. It keeps any trapped electrons at every minimum and saddle on its way, and in r²SCAN has a barrier back of at least 0.15 eV. Its barrier is r²SCAN's highest saddle over the start, with no zero-point energy or correction for images. Where it has several, those within 0.1 eV of that one were tested too, and some lower ones, as where its prefactor is large. Its rate adds the waiting time over any of them that lengthens the wait by a quarter or more in some method. An untested one may still be the slowest. A rate is along that one way, and counts no time in any minimum but the start. A hop's end may fall further. A single hop may be undone, so these aren't the activation energies of diffusion. Climbing-image nudged elastic bands (NEBs) ran towards the likeliest neighbouring minima. A saddle was sought at each hump, and any that converged was relaxed down both sides, until saddles, or NEBs with no hump, joined the two ends, or a few rounds had run. The lowest hops found are given, with each sort of end in turn. Rates are from harmonic transition-state theory with quantum modes and no thermal expansion, times Skodje and Truhlar's tunnelling factor for a parabolic barrier. A prefactor is one saddle's rate divided by exp(−barrier/kT), so it includes the zero-point energy, which the barrier leaves out. Every method's rate has r²SCAN's prefactor, in which any other mode within 15 cm⁻¹ of zero counts as 15. The modes are the whole cell's, at the lower cutoff. Structures and charges are r²SCAN's. In, Ga and Zn count as bonded to O within 2.65, 2.35 and 2.5 Å, and to H within 2.45, 2.2 and 2.25. A bond to O is broken or made if it passes that by 0.15 Å on both sides. Coordinates are in Å from the O, the vacant site, the H or the middle of two H.", "film's_making": "The film is modelled by 6 cubic, periodic and stoichiometric cells of 168 atoms, with no surface and no hydrogen of their own. A learned potential cooled each from a melt, at 10 K/ps from 1,900 to 700 K, at no pressure. 2 more of this film's cells were dropped for beginning to crystallise. r²SCAN relaxed the cells to zero pressure, though a cube keeps a shear stress of about 1 GPa, and aged them: it put a vacancy (neutral, and +2) or a proton at each O, or a hydride beside each metal atom, relaxed, undid that and relaxed again, and kept any form that was over 0.04 eV lower with no O–O or metal–metal bond. A wider search can still find lower ones. A sputtered or ALD film isn't made so, and its structure may differ.", "known_errors": "At 34 sites r²SCAN's search was repeated with twice the effort and another seed. Of their 50 lowest barriers, 37 stayed within 0.05 eV. The rest moved by a median of 24%, and three several-fold, mostly as the defect began in another form. At the full cutoff and with opposite finite differences, 12 hops' r²SCAN prefactors moved by 0.08 of a decade (root mean square; 20%), but the harmonic approximation itself wasn't tested. Converged again in cells eight times as large, in r²SCAN at the lower cutoff, 61 barriers moved by 0.10 eV (root mean square; 12% of their mean), and most where the defect rearranges the film widely. Nine more had saddles whose filled level lay over r²SCAN's conduction edge or within 0.3 eV of it, and at least four of those ionised. Even with their electrons kept at the defect, the nine fell by 25% on average (17% in HSE06 at those structures), and two by over 75%. At the same structures, 31 r²SCAN barriers differed in VASP by 0.05 eV (root mean square; 6%). Against the RPA at the same structures, 36 barriers of defects with H were on average 12% lower in r²SCAN, and 7 to 8% in HSE06 and DD-PBE0, while HISS's scattered by 12%. For 24 of bare vacancies, the root mean square difference was 5% in HSE06 and DD-PBE0, 10% in r²SCAN and 14% in HISS. ", "lab_check": "We found no measured barrier or rate that is known to be this defect's, so these values are unchecked. Models of films' anneals and transistors' drift that were built on like calculations have missed their tests against measurements.", "cell": {"atoms": "In40 Ga8 Zn24 O96", "side_Å": 12.89, "film's_density_g/cm³": 6.31}, "site": "cell 1, site 110 (In4), an O that was chosen at random, apart from its cell's others", "charges": [{"charge": "+2", "start": {"vacant_O_site_in_the_perfect_film": {"its_metals_(and_how_many_O_each_has)": "In at 2.10 Å (6 O), In at 2.12 Å (5 O), In at 2.16 Å (6 O), In at 2.23 Å (6 O)", "Bader_charge_e": -1.25, "electron's_potential_energy_over_the_mean_at_O_eV": 0.35}}, "search": "10 relaxations at neighbouring places, 16 NEBs and 17 saddles", "hops": [{"hop": "the vacancy moves", "saddles_on_the_way": 2, "film's_change": {"furthest_move": "O by 1.92 Å", "move_over_0.5_Å": "2 O, 1 In and 2 Zn", "bonds_broken": "2 In–O and 2 Zn–O", "bonds_made": "4 In–O and 3 Zn–O"}, "saddle": {"its_unstable_mode_moves_most": "O", "moving_O's_metals": "In at 2.03 Å (6 O), In at 2.04 Å (6 O)", "atoms_within_3.5_Å_of_the_moving_O_xyz": "O 0.00 0.00 0.00; In -0.07 -0.29 -2.00; In 1.12 -0.33 1.68; O -1.71 -1.64 -1.30; In -1.23 -2.37 0.53; O -0.63 0.66 2.61; Zn 1.54 2.64 0.42; O 0.10 -2.27 2.16; O 2.96 -0.96 0.66; O 2.02 -1.00 -2.35; O 2.39 1.52 1.70; In -2.60 2.03 -0.42; O -2.36 1.01 -2.27; O 0.52 1.42 -3.14", "imaginary_wavenumber_cm⁻¹": 143}, "end": {"metals_about_the_emptied_site": "In3Zn"}, "end_over_the_start_eV": {"r²SCAN": 0.67, "HSE06": 0.66, "DD-PBE0": 0.66, "HISS": 0.62, "HSE06, relaxed": 0.57}, "barrier_eV": {"r²SCAN": 0.96, "HSE06": 0.91, "DD-PBE0": 0.91, "HISS": 0.86, "HSE06, relaxed": 0.88}, "barrier's_range_across_methods": {"eV": 0.11, "percent_of_their_mean": 12}, "zero-point_change_eV": 0.04, "rates": {"100 °C": {"prefactor_THz": 3.8, "log10_of_the_rate_per_second": {"r²SCAN": -0.4, "HSE06": 0.3, "DD-PBE0": 0.3, "HISS": 1.0, "HSE06, relaxed": 0.7}, "range_in_decades": 1.4}, "250 °C": {"prefactor_THz": 4.9, "log10_of_the_rate_per_second": {"r²SCAN": 3.4, "HSE06": 3.9, "DD-PBE0": 3.9, "HISS": 4.4, "HSE06, relaxed": 4.2}, "range_in_decades": 1.0}, "400 °C": {"prefactor_THz": 5.5, "log10_of_the_rate_per_second": {"r²SCAN": 5.5, "HSE06": 5.9, "DD-PBE0": 5.9, "HISS": 6.3, "HSE06, relaxed": 6.2}, "range_in_decades": 0.8}}}, {"hop": "the vacancy moves", "saddles_on_the_way": 1, "film's_change": {"furthest_move": "O by 2.30 Å", "move_over_0.5_Å": "3 O and 1 Zn", "bonds_broken": "1 In–O and 1 Zn–O", "bonds_made": "4 In–O and 1 Zn–O"}, "saddle": {"its_unstable_mode_moves_most": "O", "moving_O's_metals": "In at 2.04 Å (5 O), In at 2.14 Å (5 O)", "atoms_within_3.5_Å_of_the_moving_O_xyz": "O 0.00 0.00 0.00; In 1.63 0.42 -1.15; In -2.10 0.16 0.39; O -1.13 0.54 2.28; In 0.06 2.39 1.39; O 1.98 1.96 0.46; O -0.98 -1.00 -2.57; Zn -1.28 -2.39 -1.21; O -2.57 1.26 -1.32; O 2.27 -0.46 2.23; In 1.96 -2.30 1.26; O 0.99 1.89 -2.53; In 0.41 -0.50 3.25; O -2.93 -1.67 -0.18", "imaginary_wavenumber_cm⁻¹": 159}, "end": {"metals_about_the_emptied_site": "In2Zn"}, "end_over_the_start_eV": {"r²SCAN": 0.35, "HSE06": 0.34, "DD-PBE0": 0.34, "HISS": 0.29, "HSE06, relaxed": 0.34}, "barrier_eV": {"r²SCAN": 0.98, "HSE06": 1.02, "DD-PBE0": 1.03, "HISS": 1.09, "HSE06, relaxed": 1.02}, "barrier's_range_across_methods": {"eV": 0.11, "percent_of_their_mean": 10}, "zero-point_change_eV": 0.01, "rates": {"100 °C": {"prefactor_THz": 1.1, "log10_of_the_rate_per_second": {"r²SCAN": -1.2, "HSE06": -1.8, "DD-PBE0": -1.8, "HISS": -2.7, "HSE06, relaxed": -1.8}, "range_in_decades": 1.4}, "250 °C": {"prefactor_THz": 1.1, "log10_of_the_rate_per_second": {"r²SCAN": 2.6, "HSE06": 2.2, "DD-PBE0": 2.2, "HISS": 1.5, "HSE06, relaxed": 2.2}, "range_in_decades": 1.0}, "400 °C": {"prefactor_THz": 1.1, "log10_of_the_rate_per_second": {"r²SCAN": 4.7, "HSE06": 4.4, "DD-PBE0": 4.4, "HISS": 3.9, "HSE06, relaxed": 4.4}, "range_in_decades": 0.8}}}, {"hop": "the vacancy moves", "saddles_on_the_way": 1, "film's_change": {"furthest_move": "O by 2.03 Å", "move_over_0.5_Å": "4 O, 2 Zn and 2 In", "bonds_broken": "1 In–O and 3 Zn–O", "bonds_made": "7 In–O and 3 Zn–O"}, "saddle": {"its_unstable_mode_moves_most": "O", "moving_O's_metals": "In at 2.04 Å (6 O), In at 2.13 Å (6 O), In at 2.32 Å (6 O)", "atoms_within_3.5_Å_of_the_moving_O_xyz": "O 0.00 0.00 0.00; In -0.85 0.74 1.70; In 0.57 -1.73 -1.11; In -1.41 0.71 -1.70; O 0.36 -0.15 -2.66; O -1.88 2.03 -0.06; Zn 1.88 2.00 0.42; O 0.58 2.42 1.72; O -0.46 -3.02 0.28; O -1.73 -1.28 2.40; O 1.65 2.34 -1.47; O 2.82 -1.60 -0.31; O -3.13 -0.55 -0.96; In -2.77 -1.73 0.68; Ga 1.72 1.07 -2.82", "imaginary_wavenumber_cm⁻¹": 65}, "end": {"metals_about_the_emptied_site": "In3Zn"}, "end_over_the_start_eV": {"r²SCAN": 1.07, "HSE06": 1.25, "DD-PBE0": 1.25, "HISS": 1.47, "HSE06, relaxed": 1.22}, "barrier_eV": {"r²SCAN": 1.25, "HSE06": 1.4, "DD-PBE0": 1.41, "HISS": 1.65, "HSE06, relaxed": 1.37}, "barrier's_range_across_methods": {"eV": 0.4, "percent_of_their_mean": 28}, "zero-point_change_eV": -0.06, "rates": {"100 °C": {"prefactor_THz": 110.0, "log10_of_the_rate_per_second": {"r²SCAN": -2.8, "HSE06": -4.9, "DD-PBE0": -5.0, "HISS": -8.2, "HSE06, relaxed": -4.4}, "range_in_decades": 5.4}, "250 °C": {"prefactor_THz": 100.0, "log10_of_the_rate_per_second": {"r²SCAN": 2.0, "HSE06": 0.5, "DD-PBE0": 0.4, "HISS": -1.9, "HSE06, relaxed": 0.8}, "range_in_decades": 3.9}, "400 °C": {"prefactor_THz": 96.0, "log10_of_the_rate_per_second": {"r²SCAN": 4.7, "HSE06": 3.5, "DD-PBE0": 3.4, "HISS": 1.7, "HSE06, relaxed": 3.7}, "range_in_decades": 3.0}}}]}], "note_on_the_runs": "A run of rough relaxations has up to four, with the time of all and the steps of the longest.", "run_times": ["rough r²SCAN relaxations of a search, in our DFT code, 3 runs (167 atoms): 217 to 333 s each on 8 vCPUs (AMD EPYC).", "rough r²SCAN bands, with their saddles and descents, in our DFT code, 16 runs (167 atoms): 322 to 1,207 s each on 8 vCPUs (AMD EPYC, Intel Xeon).", "r²SCAN saddle search and single point, in our DFT code, 3 runs (167 atoms): 304 to 334 s each on 8 vCPUs (AMD EPYC).", "single points in HSE06, DD-PBE0, HISS, with the search for lower states, in our DFT code, 6 runs (167 atoms): 45 to 52 s each on one H200.", "HSE06 saddle search and single point, in our DFT code, 3 runs (167 atoms): 28 to 48 s each on one H200.", "r²SCAN relaxation and single point, in our DFT code, 3 runs (167 atoms): 203 to 250 s each on 8 vCPUs (AMD EPYC).", "HSE06 relaxation and single point, in our DFT code, 3 runs (167 atoms): 21 to 33 s each on one H200.", "the whole cell's rough r²SCAN force constants, by finite differences, in our DFT code, 4 runs (167 atoms): 186 to 200 s each on one H200."]}